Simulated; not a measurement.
{"reaction": "Ni(dmap)2 + SiH3N(CH3)2 → Ni(N(CH3)2)(dmap) + SiH3OCH(CH2N(CH3)2)(CH3)", "what": "Exchange of ligands in the gas: dmap on Ni changes places with N(CH3)2 on the Si of SiH3N(CH3)2.", "abbreviations": {"dmap": "1-dimethylamino-2-propoxide, C5H12NO"}, "about": "One reaction of two uncharged molecules in the gas. The first is a precursor for atomic layer or chemical vapour deposition, a fragment of one or the product of its earlier exchanges, and the other a co-reactant, etchant, by-product or radical that it may meet. Such reactions run where doses overlap, and are only analogues of those on a surface. The reaction was listed by rule, so the same pair may react faster in another way, and its molecules may never have been made. Each is taken as a monomer, though some, such as BH3 and many of Al's, dimerise. Formulas show which atoms are joined, and no multiple bonds.", "method": {"program": "PySCF 2.15.1, in Gaussian basis sets with density fitting. Elements beyond Kr have scalar-relativistic core potentials, and lighter ones no relativity.", "search": "The learned potential OrbMol-v2 searched each molecule's shapes, conformers and spins. It sought the path from random guesses with the bonds half made, and by drawing the free molecules together, and followed each saddle down on both sides. Isomers of one complex are taken to interconvert freely.", "structures": "The lowest few forms of each molecule and the lowest path's saddles were relaxed in ωB97X-D3(BJ), in def2-TZVP with def2-SVP on C and H. So were that path's intermediates, and the reactants' complex and the deepest one where the potential binds them by over 34 kJ/mol, in one whole spin. That functional also gave the harmonic vibrations (by finite differences), the dipoles, the Mayer bond orders and the Hirshfeld charges, whose free atoms are spherical, spin-restricted Hartree–Fock ones.", "energies": "Single points on those structures in def2-TZVPD, with no counterpoise correction. ωB97M-V is the main method, and each molecule has the spin that is lowest in it. Open shells are unrestricted, and so is a singlet saddle, pair's complex or molecule with a partly filled d shell, where ωB97X-D3(BJ) finds that lower. Those states were tested for stability only in that functional, from which the others start. The d⁰ molecules of Cr, Ru and Os were tested too, unless a doubt says otherwise, but are taken as open shells only where all four functionals prefer that by 8 kJ/mol or more, since exact exchange favours it. Other singlet molecules are restricted and untested. r²SCAN has no exact exchange, and usually puts barriers too low. Spin–orbit coupling is left out, but for the levels of free O, OH and halogen atoms, which are from separate first-order PBE0 runs in our DFT code.", "thermal_terms": "Ideal gases at 1 bar, of rigid rotors with unscaled harmonic vibrations, each in one conformer. The entropy of modes under about 100 cm⁻¹ is damped by Grimme's formula. All the methods share these terms."}, "known_errors": ["Against measurements on small molecules, ωB97M-V missed three of our five marks. Its reaction enthalpies are off by 7 kJ/mol on average (8%) in 27 cases with no transition metal, which passed, and by 20 (24%) in 14 with one, which missed. Its 16 rates of abstraction are off threefold on average, which passed. Its 12 other rates are off twentyfold, and their changes between like cases by 106%, which missed. The worst are its only two of transition metals: Ti(NMe2)4 with NH3 is ten million times too slow, for no known reason, and Fe(CO)4 with H2, which changes spin, 20,000 times too fast. Its 20 activation energies are off by 7 kJ/mol (42%), which missed. In that order CCSD(T), which lacks that Ti case, is off by 6%, 16%, elevenfold, eightfold and 21%. Four more cases have no calculated rate. Nearly all the rates are of silanes and germanes, and none is of Mo, W, Ru, Rh or Ir, nor of an exchange between centres, a silylation, an addition to an oxo or a transfer of O.", "In 47 random cases with a rate, most of them small, a separate search from other random starts gave one over ten times higher in 1 (2%), by 300,000 times, and over ten times lower in 2.", "DFT refines only the potential's lowest saddle for a stage, unless that fails. "], "molecules": {"Ni(dmap)2": {"spin": "singlet", "other_spins_over_it_kJ_mol": {"triplet": {"ωB97M-V": 12.9, "PW6B95-D3(BJ)": 12.9, "PBE0-D3(BJ)": 5.3, "r²SCAN-D4": 21.1}}, "reacting_bonds": ["Ni–O 1.84 Å, order 0.71; summed over that group's 2 donor atoms, 1.19"], "charges_e": ["Ni +0.17"], "dipole_D": 0.41, "symmetry_number": 2}, "SiH3N(CH3)2": {"spin": "singlet", "reacting_bonds": ["Si–N 1.72 Å, order 1.11"], "charges_e": ["Si +0.34"], "dipole_D": 1.06, "symmetry_number": 1}, "Ni(N(CH3)2)(dmap)": {"spin": "triplet", "other_spins_over_it_kJ_mol": {"singlet, as one determinant that mixes spins (⟨S²⟩ is 0.38 in ωB97M-V), so the pure spin's gap can be twice this": {"ωB97M-V": 39.3, "PW6B95-D3(BJ)": 38.1, "PBE0-D3(BJ)": 42.8, "r²SCAN-D4": 34.0}}, "reacting_bonds": ["Ni–N 1.80 Å, order 1.00"], "charges_e": ["Ni +0.30"], "dipole_D": 3.8, "symmetry_number": 1}, "SiH3OCH(CH2N(CH3)2)(CH3)": {"spin": "singlet", "reacting_bonds": ["Si–O 1.66 Å, order 1.09; summed over that group's 2 donor atoms, 1.21"], "charges_e": ["Si +0.32"], "dipole_D": 3.66, "symmetry_number": 1}}, "reaction_enthalpy_at_298_K_kJ_mol": {"ωB97M-V": 71.9, "PW6B95-D3(BJ)": 63.6, "PBE0-D3(BJ)": 55.6, "r²SCAN-D4": 68.6, "range": "16.3 kJ/mol, 25% of their mean size", "signs": "agree"}, "of_which_zero_point_kJ_mol": -4.3, "reaction_entropy_at_298_K_J_mol_K": 51.7, "ωB97M-V_reaction_free_energy_at_1_bar_kJ_mol": {"100 °C": 52.9, "200 °C": 48.3, "300 °C": 43.7, "400 °C": 39.2}, "paths": [{"whole_spin": "singlet", "tries": 88, "path": "The lowest found, which DFT didn't confirm whole, so it has no rate. A lower one may exist.", "stages": [{"no_saddle_in_DFT": "The potential has one between the reactants' complex and an intermediate with both the old and the new bonds. Its run crashed, or ran out of time or memory."}, {"no_barrier": "On the potential the free products can fall together into an intermediate with both the old and the new bonds with no barrier. ωB97X-D3(BJ) single points at 19 places on that approach, from +42 to -86 kJ/mol over those molecules in their lowest spins, show none over 4 kJ/mol, though one between two of them wouldn't show, and that functional and basis tend to bind more than ωB97M-V does."}], "lowest_complexes_found": [{"what": "the products' complex", "enthalpy_over_the_free_reactants_at_298_K_kJ_mol": {"ωB97M-V": -32.4, "PW6B95-D3(BJ)": -39.6, "PBE0-D3(BJ)": -35.7, "r²SCAN-D4": -32.1, "range": "7.5 kJ/mol, 21% of their mean size", "signs": "agree"}, "entropy_at_298_K_J_mol_K": -216.7, "parting": ["Ni–O 2.58 Å, order 0.02", "Si–N 1.86 Å, order 0.72"], "forming": ["Ni–N 1.97 Å, order 0.50", "Si–O 1.75 Å, order 0.92; summed over that group's 2 donor atoms, 1.38"], "other_bonds_between_the_two": ["Ni–Si 2.52 Å, order 0.27", "Ni–H 1.50 Å, order 0.60"], "charge_on_the_first_reactants_atoms_e": 0.1}, {"what": "an intermediate with both the old and the new bonds", "enthalpy_over_the_free_reactants_at_298_K_kJ_mol": {"ωB97M-V": -5.9, "PW6B95-D3(BJ)": -5.3, "PBE0-D3(BJ)": -2.4, "r²SCAN-D4": -1.3, "range": "4.6 kJ/mol, of values near zero", "signs": "too near zero to tell"}, "entropy_at_298_K_J_mol_K": -197.6, "parting": ["Ni–O 1.87 Å, order 0.50; summed over that group's 2 donor atoms, 0.94", "Si–N 1.86 Å, order 0.78"], "forming": ["Ni–N 1.94 Å, order 0.54", "Si–O 1.95 Å, order 0.52"], "charge_on_the_first_reactants_atoms_e": 0.03}]}, {"whole_spin": "triplet", "tries": 208, "path": "The lowest found, which DFT didn't confirm whole, so it has no rate. A lower one may exist.", "stages": [{"no_saddle_in_DFT": "The potential has one between the reactants' complex and an intermediate with both the old and the new bonds. Its run crashed, or ran out of time or memory."}, {"no_saddle_in_DFT": "The potential has one between an intermediate with both the old and the new bonds and the products' complex. Its run crashed, or ran out of time or memory."}]}], "run_times": ["search over shapes, conformers and spins, with the learned potential OrbMol-v2, 2 runs (29 to 39 atoms): 222 to 266 s each on 16 vCPUs (AMD EPYC).", "ωB97X-D3(BJ) relaxations and vibrations, and single points in four functionals, in PySCF (39 atoms): 8,293 s on 32 vCPUs (AMD EPYC).", "search over shapes, conformers and spins, with the learned potential OrbMol-v2, 2 runs (13 to 23 atoms): 20 to 151 s each on 4 vCPUs (AMD EPYC).", "ωB97X-D3(BJ) relaxations and vibrations, and single points in four functionals, in PySCF (13 atoms): 245 s on 4 vCPUs (AMD EPYC).", "ωB97X-D3(BJ) relaxations and vibrations, and single points in four functionals, in PySCF (29 atoms): 8,226 s on 16 vCPUs (AMD EPYC).", "ωB97X-D3(BJ) relaxations and vibrations, and single points in four functionals, in PySCF (23 atoms): 1,420 s on 8 vCPUs (Intel Xeon).", "search for a reaction's path, with the learned potential OrbMol-v2, 2 runs (52 atoms): 5,544 to 5,989 s each on 16 vCPUs (AMD EPYC).", "a saddle search in PySCF, with no result as it passed its time limit, 3 runs: 60,004 s each on 32 vCPUs (AMD EPYC, Intel Xeon).", "a saddle search in PySCF, with no result as it passed its time limit, 3 runs: 60,004 s each on 60 vCPUs (AMD EPYC, Intel Xeon).", "ωB97X-D3(BJ) single points along a path, in PySCF (52 atoms): 21,702 s on 32 vCPUs (AMD EPYC).", "ωB97X-D3(BJ) relaxation of a complex, its vibrations, and single points in four functionals, in PySCF, 2 runs (52 atoms): 20,834 to 36,707 s each on 32 vCPUs (AMD EPYC).", "search for a reaction's path, with the learned potential OrbMol-v2 (52 atoms): 4,118 s on 32 vCPUs (AMD EPYC)."]}